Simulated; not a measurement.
{"formula": "Ba2Zn5Si3", "space_group": "P4mm", "property": "Bader charges", "method": {"name": "r²SCAN, with Bader's analysis of the density", "program": "our DFT code", "known_error": "In our tests on over 100 crystals, our DFT code's and VASP's mean charges of an element differed by 0.01 e in the median, and by about 0.3 e at most, in perchlorates, where our DFT code's match a calculation with all the electrons."}, "notes": ["Sites are numbered by element in the order of the structure's list, and are given only where an element's atoms differ by 0.05 e or more.", "A Bader charge is not an oxidation state: in a salt it's usually smaller, and in an alloy it also counts how the atoms share the space.", "Our own script averages the atoms' charges, and gives any maximum of the density on a bond between two like atoms of a non-metal or metalloid to those atoms.", "Electrons between the atoms, as in an electride, count as an atom's unless the density has a maximum there."], "structure": {"cell": {"a": 4.414, "c": 10.62}, "sites": [["Ba", "1a", 0, 0, 0], ["Ba", "1b", 0.5, 0.5, 0.4884], ["Zn", "1a", 0, 0, 0.6145], ["Zn", "2c", 0.5, 0, 0.2421], ["Zn", "2c", 0.5, 0, 0.7492], ["Si", "1a", 0, 0, 0.3703], ["Si", "1b", 0.5, 0.5, 0.1138], ["Si", "1b", 0.5, 0.5, 0.8785]], "relaxed_in": "r²SCAN", "starting_structure": "a guess, made by putting other elements into another crystal's structure, and relaxing or resizing it with learned potentials"}, "values": {"mean_charges_e": {"Ba": 1.21, "Zn": -0.03, "Si": -0.75}, "charges_of_unlike_sites_e": {"Zn1": -0.25, "Zn2": 0.1, "Zn3": -0.05, "Si1": -0.84, "Si2": -0.74, "Si3": -0.68}, "mean_basin_volumes_Å3": {"Ba": 24.8, "Zn": 17.7, "Si": 23.0}}, "ground_state": {"method": "r²SCAN", "program": "our DFT code", "energy_above_hull_meV_per_atom": 31, "magnetic_order": "none"}, "run_times": {"this_property": ["Our DFT code, r²SCAN single point with Bader charges (10 atoms, 432 k-points): 32 s on 4 vCPUs (AMD EPYC)."]}}